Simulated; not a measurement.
{"series": "Wet etching by H₃O⁺ (hydrolysis), with 4 further water molecules: Si(OSiH₃)–OSiH₃, with OH or F on the centre", "what_changes": "the number of F groups on the centre", "about": "These values are gathered from the members' own records, and the series may have further members that aren't given here. A pair of members is compared in the methods that have both. The methods disagree on it if two put it in opposite orders, each by more than any stated margin, and it's otherwise too close to tell if one is within that margin. Signs are counted likewise. A percentage is null where the mean size is within the margin. Agreement between methods doesn't show that they're right.", "quantities": [{"quantity": "the free-energy barrier at 25 °C, in kJ/mol, as the largest rise from the separate reactants, their complex or an intermediate", "methods_and_checks": ["Each cluster is a free molecule, whose name gives the bond that breaks after a dash, or as atoms 1 and 2 of its SMILES, and one step's rate isn't a film's etch rate. The functionals' values are def2-TZVPD single points by PySCF 2.15.1, in SMD water unless another continuum is named, on B3LYP-D4's structures, which a learned potential proposed, and with B3LYP-D4's vibrations. Any CCSD(T) is Psi4 1.11's DLPNO, with MP2's correction to the basis limit and ωB97M-V's solvation. The separate reactants are the cluster alone, and the etchant with its waters, each at 1 mol/L but for water, which is pure. Every method's barrier is along the path whose top is the lowest found by ωB97M-V, though it may start from a minimum beside that path, and every method's highest free energy is on that same path, which needn't be the lowest by the other methods. These calculations missed their check against measurements. ωB97M-V's barriers are 13 kJ/mol (17%) off on average for molecules in water, and order 49 of 53 clearly different pairs rightly, but its differences are about as far off as the measured ones are large. Against films' etch rates it's 27 kJ/mol (30%) off for Si, Ge and their compounds, and 44 (54%) too low for metals' oxides. It orders only 24 of 35 clear pairs of films rightly, and wrongly makes nitride faster than silica in dilute HF, and Ge slower than Si in H₂O₂.", "H₃O⁺ has to stay beside the bond, and one of its own few waters attacks, so its barrier is probably higher than in a bath. ", "Water's own path also runs in such a bath, so a barrier above water's doesn't mean that this etchant slows the step."], "members": [{"member": "Si(OSiH₃)(OH)₂–OSiH₃", "note": "Associative.", "PBE0-D3(BJ)": 83.2, "r²SCAN-D4": 79.0, "LC-ωPBE-D3(BJ)": 79.6, "ωB97M-V in C-PCM": 80.5}, {"member": "Si(OSiH₃)F₂–OSiH₃", "note": "Associative.", "ωB97M-V": 65.1, "PBE0-D3(BJ)": 65.5, "r²SCAN-D4": 62.3, "LC-ωPBE-D3(BJ)": 66.2, "ωB97M-V in C-PCM": 78.7}]}, {"quantity": "the path's highest free energy above the separate reactants at 25 °C, in kJ/mol", "methods_and_checks": ["Each cluster is a free molecule, whose name gives the bond that breaks after a dash, or as atoms 1 and 2 of its SMILES, and one step's rate isn't a film's etch rate. The functionals' values are def2-TZVPD single points by PySCF 2.15.1, in SMD water unless another continuum is named, on B3LYP-D4's structures, which a learned potential proposed, and with B3LYP-D4's vibrations. Any CCSD(T) is Psi4 1.11's DLPNO, with MP2's correction to the basis limit and ωB97M-V's solvation. The separate reactants are the cluster alone, and the etchant with its waters, each at 1 mol/L but for water, which is pure. Every method's barrier is along the path whose top is the lowest found by ωB97M-V, though it may start from a minimum beside that path, and every method's highest free energy is on that same path, which needn't be the lowest by the other methods. These calculations missed their check against measurements. ωB97M-V's barriers are 13 kJ/mol (17%) off on average for molecules in water, and order 49 of 53 clearly different pairs rightly, but its differences are about as far off as the measured ones are large. Against films' etch rates it's 27 kJ/mol (30%) off for Si, Ge and their compounds, and 44 (54%) too low for metals' oxides. It orders only 24 of 35 clear pairs of films rightly, and wrongly makes nitride faster than silica in dilute HF, and Ge slower than Si in H₂O₂.", "H₃O⁺ has to stay beside the bond, and one of its own few waters attacks, so its barrier is probably higher than in a bath. ", "Water's own path also runs in such a bath, so a barrier above water's doesn't mean that this etchant slows the step."], "members": [{"member": "Si(OSiH₃)(OH)₂–OSiH₃", "PBE0-D3(BJ)": 83.2, "r²SCAN-D4": 79.0, "LC-ωPBE-D3(BJ)": 79.6, "ωB97M-V in C-PCM": 80.5}, {"member": "Si(OSiH₃)F₂–OSiH₃", "ωB97M-V": 65.1, "PBE0-D3(BJ)": 65.5, "r²SCAN-D4": 62.3, "LC-ωPBE-D3(BJ)": 66.2, "ωB97M-V in C-PCM": 78.7}]}]}